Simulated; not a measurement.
{"subject": "Segregation of Zr to the Σ7 (321)[-111] symmetric tilt boundary of Rh (fcc)", "series": ["Guests at the Σ7 (321)[-111] symmetric tilt boundary of Rh (fcc), in which the guest changes", "Zr at the grain boundaries of Rh (fcc), in which the boundary changes", "Zr at the Σ7 (321)[-111] symmetric tilt boundary of fcc metals, in which the host changes"], "method": "Plane-wave PAW r²SCAN, at a cutoff of 450 eV, with no spin–orbit coupling, zero-point energy or entropy. The periodic cell has 144 sites and one guest for every 0.81 nm² of the boundary, 8.5 Å from its images. Its size is fixed, and its second boundary, whose atoms are held, is 12.4 Å away. The learned potential PET-MAD proposed forms at the boundary from 22 starts. r²SCAN relaxed 6 of those forms, mostly the likeliest to be lowest. The perfect crystal, in a cell of 108 sites, was searched likewise. The starts had the guest both on sites and in holes, and an atom that it replaces goes to the perfect crystal. A guest beside a vacancy wasn't tried, and a large one may lie lower there. Relaxations ran to 0.015 eV/Å, looser than the program's default, on 5 k-points with a Gaussian smearing of 0.25 eV. Each energy is a single point on 29 k-points, at a smearing of 0.15 eV, with a search for lower electronic states, extrapolated to no smearing. In those the program solves a few k-points and interpolates to the rest, which isn't its default, and the search's trials take a coarser mesh. The other cells' meshes are about as dense. The other methods are such single points on r²SCAN's lowest structures, scaled to their own volume of Rh: PBEsol (360 eV, lengths × 0.9943) and RPBE (360 eV, lengths × 1.0142). Neighbours are an element's atoms up to 1.25 times as far as its nearest. A segregation energy is a form's energy less that of the guest's lowest form in the perfect crystal, so a negative one means that the boundary binds it. Whether the guest would dissolve or precipitate isn't tested.", "known_errors": "In our tests on 14 cases in metals, twice the area moved the lowest segregation energy by 0.04 eV on average (6% of the mean size, and at most 0.20 eV), and the change in the work of separation by 0.05 eV on average (5% of the mean size, and at most 0.39 eV). Harder searches on other potentials found a form over 0.05 eV lower, in the bulk or at the boundary, in none of 40 random cases, and on the faces in 1 of 40.", "lab_check": "This sort missed its lab check, of segregation energies in metals. Differences between guests' enthalpies in one metal were off by 0.43 eV, or 139% of their measured size. The median of three of our higher-energy boundaries stood for a polycrystal. Ours is the lowest site's energy at 0 K, while a measurement is made hot, and averages over many sites.", "clean_boundary": {"method": "r²SCAN", "crystal": "fcc", "sigma": 7, "disorientation_deg": 38.21, "energy_J_m2": 1.349, "excess_volume_A": 0.25, "work_of_separation_J_m2": 4.01, "roomiest_hole_radius_A": 2.13, "roomiest_hole_radius_in_the_bulk_A": 1.9, "repeat_in_coincidence_cells": 1, "found_by": "A search of 1,778 trials on interatomic potentials, ranked by the learned PET-MAD, varied the grains' slide, the boundary's number of atoms and its repeat, at the crystal's composition. r²SCAN relaxed the lowest candidates, and this is the lowest of those that ended soundly, or the simplest that ties with it."}, "in_the_perfect_crystal": [{"form": "in place of Rh", "r²SCAN": {"site_without_the_guest": {"neighbours": "12 Rh at a mean 2.69 Å", "Voronoi_volume_A3": 13.7}, "guest_to_neighbours_A": {"Rh": [2.72, 2.72, 2.72, 2.72, 2.72, 2.72, 2.72, 2.72, 2.72, 2.72, 2.72, 2.72]}, "guest_Voronoi_volume_A3": 14.2, "largest_move_of_the_host_A": 0.04, "guest_Bader_charge_e": 1.73}}], "at_the_boundary": [{"form": "in place of Rh, 1.9 Å from the plane", "such_places_per_nm2": 7.4, "r²SCAN": {"site_without_the_guest": {"neighbours": "12 Rh at a mean 2.74 Å", "Voronoi_volume_A3": 14.5}, "guest_to_neighbours_A": {"Rh": [2.66, 2.68, 2.69, 2.73, 2.74, 2.75, 2.77, 2.81, 2.84, 2.86, 2.92, 3.01]}, "guest_Voronoi_volume_A3": 15.5, "largest_move_of_the_host_A": 0.17, "guest_Bader_charge_e": 1.76, "segregation_energy_eV": -0.41}}, {"form": "in place of Rh, 0.8 Å from the plane (the roomiest site)", "such_places_per_nm2": 7.4, "r²SCAN": {"site_without_the_guest": {"neighbours": "10 Rh at a mean 2.68 Å", "Voronoi_volume_A3": 14.9}, "guest_to_neighbours_A": {"Rh": [2.54, 2.59, 2.66, 2.69, 2.7, 2.76, 2.81, 2.93, 2.99, 3.01, 3.03]}, "guest_Voronoi_volume_A3": 16.0, "largest_move_of_the_host_A": 0.14, "guest_Bader_charge_e": 1.75, "segregation_energy_eV": -0.4}}, {"form": "in place of Rh, 3.4 Å from the plane", "such_places_per_nm2": 7.4, "r²SCAN": {"site_without_the_guest": {"neighbours": "12 Rh at a mean 2.70 Å", "Voronoi_volume_A3": 13.9}, "guest_to_neighbours_A": {"Rh": [2.71, 2.71, 2.71, 2.72, 2.73, 2.73, 2.73, 2.75, 2.76, 2.76, 2.78, 2.79]}, "guest_Voronoi_volume_A3": 14.5, "largest_move_of_the_host_A": 0.08, "guest_Bader_charge_e": 1.74, "segregation_energy_eV": -0.13}}, {"form": "in place of Rh, 1.4 Å from the plane", "such_places_per_nm2": 7.4, "r²SCAN": {"site_without_the_guest": {"neighbours": "11 Rh at a mean 2.69 Å", "Voronoi_volume_A3": 14.5}, "guest_to_neighbours_A": {"Rh": [2.61, 2.65, 2.7, 2.74, 2.74, 2.75, 2.82, 2.83, 2.85, 2.92, 3.01, 3.24]}, "guest_Voronoi_volume_A3": 15.9, "largest_move_of_the_host_A": 0.27, "guest_Bader_charge_e": 1.74, "segregation_energy_eV": -0.09}}, {"form": "in place of Rh, 2.4 Å from the plane", "such_places_per_nm2": 7.4, "r²SCAN": {"site_without_the_guest": {"neighbours": "11 Rh at a mean 2.67 Å", "Voronoi_volume_A3": 14.2}, "guest_to_neighbours_A": {"Rh": [2.62, 2.64, 2.66, 2.67, 2.71, 2.73, 2.79, 2.79, 2.79, 2.79, 2.88]}, "guest_Voronoi_volume_A3": 15.2, "largest_move_of_the_host_A": 0.15, "guest_Bader_charge_e": 1.74, "segregation_energy_eV": -0.05}}, {"form": "in place of Rh, 3.0 Å from the plane (the tightest site)", "such_places_per_nm2": 7.4, "r²SCAN": {"site_without_the_guest": {"neighbours": "12 Rh at a mean 2.67 Å", "Voronoi_volume_A3": 13.5}, "guest_to_neighbours_A": {"Rh": [2.65, 2.68, 2.7, 2.7, 2.71, 2.73, 2.73, 2.73, 2.74, 2.74, 2.74, 2.74]}, "guest_Voronoi_volume_A3": 14.1, "largest_move_of_the_host_A": 0.12, "guest_Bader_charge_e": 1.71, "segregation_energy_eV": 0.11}}], "lowest_form": {"segregation_energy_eV": {"r²SCAN": -0.41, "PBEsol": -0.46, "RPBE": -0.38}, "agreement": "The methods agree on the sign. In r²SCAN, PBEsol and RPBE the boundary binds the guest. They span 0.08 eV, or 17% of the largest."}, "cohesion": {"method": "The cell is parted at the weakest cut that was found for the clean boundary (others may be as weak) by 13 Å of vacuum, with a dipole correction, and relaxed. The change in the work of separation is the guest's energy on the faces less that in its lowest form at the boundary (Rice and Wang's measure), so a positive one strengthens it and a negative one embrittles it. This is ideal brittle parting, with no plasticity, and it matters only as far as the guest gathers there. r²SCAN relaxed 6 of the potential's forms on the faces.", "lab_check": "This sort passed its lab check, of the sign of a guest's effect on cohesion in metals. Most of those measurements are loose, and the size of the change is unchecked.", "doubts": ["Some of these results are doubtful; see the notes after them."], "with_the_guest_in_its_lowest_form_on_or_just_under_either_face": {"form": "in place of Rh, 0.3 Å beneath the outermost plane of a face", "r²SCAN": {"site_without_the_guest": {"neighbours": "8 Rh at a mean 2.65 Å"}, "guest_to_neighbours_A": {"Rh": [2.67, 2.7, 2.7, 2.72, 2.74, 2.77, 2.78, 2.82]}, "largest_move_of_the_host_A": 0.12, "guest_Bader_charge_e": 1.65, "change_in_work_function_eV": -0.26, "segregation_energy_eV": -0.51}, "change_in_work_of_separation_eV_per_guest": {"r²SCAN": -0.1, "PBEsol": -0.22, "RPBE": 0.01}, "at_this_coverage": {"r²SCAN": {"J_m2": -0.02, "percent_of_the_clean_work": -0.5}}, "agreement": "In r²SCAN and PBEsol it lowers the work of separation of the boundary. In RPBE the value is within 0.05 eV of zero. They span 0.23 eV, or 105% of the largest."}, "with_the_guest_left_where_that_cut_finds_it": {"form": "in place of Rh, 1.1 Å beneath the outermost plane of a face, though open to the vacuum", "r²SCAN": {"site_without_the_guest": {"neighbours": "10 Rh at a mean 2.67 Å", "Voronoi_volume_A3": 17.5}, "guest_to_neighbours_A": {"Rh": [2.65, 2.7, 2.7, 2.7, 2.73, 2.77, 2.8, 2.83, 2.87, 2.9]}, "largest_move_of_the_host_A": 0.13, "guest_Bader_charge_e": 1.71, "change_in_work_function_eV": -0.02, "segregation_energy_eV": -0.43}, "change_in_work_of_separation_eV_per_guest": {"r²SCAN": -0.01, "PBEsol": -0.06, "RPBE": 0.04}, "at_this_coverage": {"r²SCAN": {"J_m2": 0.0, "percent_of_the_clean_work": 0.0}}, "agreement": "In PBEsol it lowers the work of this parting, which isn't the easiest. In r²SCAN and RPBE the value is within 0.05 eV of zero. They span 0.10 eV, or 167% of the largest."}, "notes_on_the_results": {"doubts": ["In r²SCAN, on the faces, the cell without the guest is magnetic, which may be an artefact."]}}, "structure": {"about": "The lowest form at the boundary, relaxed in r²SCAN, in Å, from the guest outwards. The boundary is normal to z.", "cell": [[8.777, -4.105, 0.0], [2.194, 8.21, 0.0], [0.0, 0.0, 24.875]], "atoms": "Zr 0.00 0.00 0.00; Rh -1.23 0.26 2.34; Rh 2.35 0.25 1.26; Rh -0.06 -2.67 0.32; Rh 2.17 -1.50 -0.72; Rh -0.07 2.64 -0.74; Rh -2.25 1.54 0.35; Rh 2.18 1.16 -1.24; Rh -2.23 -0.31 -1.68; Rh -0.05 -1.78 -2.21; Rh -0.05 0.85 -2.73; Rh -2.40 -1.40 0.89; Rh 0.86 -1.34 2.56; Rh 2.00 2.70 0.88; Rh 0.98 1.46 3.07; Rh -2.22 -2.91 -1.23; Rh -2.24 2.32 -2.21; Rh 2.13 -0.61 -3.23; Rh -1.32 2.76 2.60; Rh 0.01 4.34 1.21; Rh 4.22 -1.40 0.88; Rh -4.37 0.24 1.21; Rh 1.07 -3.86 2.26; Rh -1.22 -1.52 4.18; Rh 4.37 1.54 0.32; Rh 2.17 -4.11 -0.18; Rh -2.22 4.10 -0.18; Rh 4.35 -0.31 -1.68; Rh -4.40 1.14 -1.23; Rh 2.14 -3.24 -2.72; Rh -4.44 -1.50 -0.72; Rh -0.04 -4.42 -1.70; Rh 2.13 2.03 -3.75; Rh -0.06 3.50 -3.26; Rh -2.25 0.57 -4.23; Rh -2.25 -2.06 -3.75; Rh -0.07 -0.91 -4.76; Rh 3.21 -0.04 3.68; Rh -1.21 1.15 4.71; Rh -3.43 -0.05 3.68; Rh 3.19 -2.61 3.09; Rh 0.99 -0.33 5.14; Rh -3.38 -2.62 3.12; Rh 4.36 2.35 -2.23; Rh -0.06 -3.56 -4.25; Rh 1.01 4.06 3.64; Rh -0.06 1.73 -5.28; Rh -4.46 -0.61 -3.27; Rh 0.98 -2.96 4.67; Rh 3.17 2.58 4.15; Rh -3.33 4.36 2.25; Rh -3.41 2.59 4.16; Rh 4.33 0.57 -4.23; Rh 4.33 -2.07 -3.74; Rh -2.24 4.96 -2.72; Rh 2.13 0.26 -5.75; Rh 2.13 -2.38 -5.25; Rh -2.26 3.19 -4.77; Rh 0.99 2.30 5.66; Rh -1.20 3.78 5.16; Rh 3.17 -1.80 5.68; Rh -2.26 -1.20 -6.27; Rh 3.08 -5.46 2.58; Rh -1.21 -0.62 6.71; Rh -3.41 -1.80 5.68; Rh 3.18 0.84 6.18; Rh -1.21 -3.27 6.18; Rh -3.41 0.84 6.19; Rh -0.06 4.37 -5.76; Rh 2.13 2.91 -6.27; Rh 2.13 -5.02 -4.78; Rh -4.45 0.26 -5.76; Rh -4.45 -2.39 -5.25; Rh -0.07 -2.66 -6.78; Rh -2.27 1.44 -6.78; Rh -0.09 -0.03 -7.31; Rh 3.17 -4.43 5.16; Rh 0.98 -2.08 7.20; Rh -1.21 2.03 7.21; Rh 4.32 -1.20 -6.27; Rh 1.00 0.56 7.68; Rh -3.39 5.25 4.68; Rh 4.32 1.44 -6.78; Rh 2.11 -1.50 -7.77; Rh -0.09 2.60 -7.77; Rh 0.98 -4.72 6.70; Rh -3.40 3.49 6.70; Rh 2.12 1.16 -8.29; Rh 2.11 -4.14 -7.31; Rh -2.28 4.07 -7.31; Rh 3.18 -0.92 8.22; Rh 0.99 3.18 8.22; Rh -3.40 -0.92 8.23; Rh 3.19 -3.55 7.69; Rh -1.20 4.66 7.69; Rh -2.27 -2.94 -8.29; Rh -4.47 -1.51 -7.77; Rh -1.20 -2.39 8.71; Rh -2.31 -0.33 -8.81; Rh 5.37 2.03 7.20; Rh -1.19 0.25 9.21; Rh 3.19 1.72 8.70; Rh -4.46 1.16 -8.29; Rh -3.39 1.71 8.71; Rh -0.09 -1.85 -9.33; Rh 4.27 -0.33 -8.81; Rh 1.00 -1.21 9.73; Rh -0.12 -4.43 -8.81; Rh -2.29 2.25 -9.33; Rh 0.02 1.01 -9.86; Rh 1.00 -3.85 9.21; Rh -1.19 2.90 9.73; Rh 1.00 1.43 10.23; Rh 2.03 -0.61 -10.19; Rh 4.29 2.25 -9.33; Rh 2.22 -3.10 -9.86; Rh -3.39 4.36 9.21; Rh -0.16 3.49 -10.19; Rh 3.19 -2.67 10.23; Rh -3.39 -2.67 10.24; Rh -4.55 -0.61 -10.19; Rh 3.19 -0.04 10.76; Rh -3.40 -0.04 10.76; Rh -2.17 5.11 -9.86; Rh -1.26 -0.61 -11.23; Rh -1.20 -1.51 11.22; Rh 3.19 -5.31 9.73; Rh 0.99 4.07 10.76; Rh -1.18 1.15 11.75; Rh 3.19 2.60 11.22; Rh -3.39 2.60 11.22; Rh -1.07 -3.10 -11.56; Rh -3.27 1.01 -11.56; Rh 3.31 1.01 -11.56; Rh 1.01 -2.95 11.74; Rh 0.93 -4.72 -11.23; Rh -3.45 3.49 -11.23; Rh 0.98 -0.33 12.26; Rh 1.00 2.25 -12.09; Rh 3.20 -1.85 -12.09; Rh -3.39 -1.85 -12.09; Rh -1.22 3.78 12.26; Rh -3.38 5.26 11.74; Rh 3.17 -4.43 12.26"}, "run_times": ["relaxations with the learned potential PET-MAD, which propose the guest's sites, 3 runs (108 to 144 atoms): 116 to 189 s each on 16 vCPUs (AMD EPYC, Intel Xeon).", "r²SCAN relaxation, 11 runs (108 to 144 atoms): 100 to 1,231 s each on 8 vCPUs (AMD EPYC, Intel Xeon).", "r²SCAN single point, with a search for lower electronic states, in the DFT code, 3 runs (108 to 144 atoms): 33 to 125 s each on one H200.", "r²SCAN single point, with a search for lower electronic states, in the DFT code, 8 runs (108 to 144 atoms): 517 to 3,591 s each on 16 vCPUs (AMD EPYC, Intel Xeon).", "PBEsol stresses of the perfect crystal, for its lattice, in the DFT code (1 atoms): 6 s on 16 vCPUs (AMD EPYC).", "PBEsol single point, with a search for lower electronic states, in the DFT code, 2 runs (108 atoms): 144 to 209 s each on 8 vCPUs (AMD EPYC).", "RPBE stresses of the perfect crystal, for its lattice, in the DFT code (1 atoms): 5 s on 16 vCPUs (AMD EPYC).", "RPBE single point, with a search for lower electronic states, in the DFT code, 2 runs (108 atoms): 247 to 941 s each on 8 vCPUs (AMD EPYC, Intel Xeon).", "PBEsol single point, with a search for lower electronic states, in the DFT code, 3 runs (144 atoms): 28 to 34 s each on one H100.", "PBEsol single point, with a search for lower electronic states, in the DFT code, 2 runs (144 atoms): 23 to 34 s each on one H200.", "RPBE single point, with a search for lower electronic states, in the DFT code, 3 runs (144 atoms): 34 to 54 s each on one H100.", "RPBE single point, with a search for lower electronic states, in the DFT code, 2 runs (144 atoms): 36 to 40 s each on one H200.", "r²SCAN relaxation (144 atoms): 1,046 s on 16 vCPUs (AMD EPYC).", "r²SCAN relaxation, 9 runs (144 to 145 atoms): 23 to 41 s each on one H100.", "r²SCAN relaxation (144 atoms): 22 s on one H200.", "r²SCAN single point, with a search for lower electronic states, in the DFT code, 5 runs (144 atoms): 132 to 154 s each on one H100."]}